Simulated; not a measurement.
{"title": "Diffusion of F through V, as an interstitial", "series": ["F in elemental metals, between the sites", "Light impurities in V, between the sites"], "method": "Plane-wave PAW DFT in VASP 6.6.1, in a neutral periodic cell of the ideal crystal, of fixed size, with no spin–orbit coupling. The supercells have no spin, though PBEsol tested the guest's main structures for a moment. The learned potentials PET-MAD-S 1.6 and PET-OMAD-S 1.0 proposed structures and shaped the optimiser's steps, and give none of the values. r²SCAN relaxed them with quicker settings: a coarse 2×2×2 k-mesh, a smearing of 0.2 eV, a cutoff of 400 eV, and softer PAW datasets, some with fewer semicore shells. Those also gave the guest's force constants, by central differences with the host held still. Its final energies are single points at 500 eV, with the recommended or harder datasets, on a 5×5×5 mesh in the coarse mesh's density (Harris's energy), extrapolated from a smearing of 0.1 eV to none. For those each structure was given any symmetry that it had within 0.1 Å, and stretched to those datasets' lattice, which was relaxed at 800 eV. r²SCAN+rVV10, PBEsol and RPBE gave single points at those structures on the coarse mesh, stretched to each one's own lattice (for r²SCAN+rVV10 only to first order, by the pressure), and take r²SCAN's correction for the mesh and its force constants. Each relaxed its own gases and elements.", "search": "Between them the potentials found 2 forms and tried 31 paths. r²SCAN's runs on those that could matter numbered 2 for single points, 1 for relaxations and 1 for searches for saddles. Each new saddle that converged was followed down to its ends. Twenty random cases were searched again, harder and from another seed but with the same potentials. They gave no path that was over 0.02 eV (1%) lower. The guest may push out a host atom that stays near, but the crystal has no other defect. In a real film, grain boundaries are often much faster than the lattice.", "definitions": "A migration barrier is the highest saddle of the lowest path found on which the guest can travel without end in those directions, over its lowest form. Directions are on the conventional cell's three axes. The diffusivity is a lone interstitial's, from harmonic transition-state theory for each hop found, summed over the crystal's network of them. It counts only the guest's own vibrations, and leaves out the host's, tunnelling, recrossing, expansion, melting and changes of phase. The theory fails where a barrier is under a few kT, and an error of 0.1 eV is 0.75 decades at 400 °C. The activation energy and D₀ are those of the tangent to ln D against 1/kT. The permeability is the interstitials' steady flux times a film's thickness, with 1 bar of each named gas on one side and no guest on the other. It assumes a dilute solution, surfaces in equilibrium with the gases, and that no compound of the guest forms, so under a reactive gas it's only a coefficient, to be scaled down to the guest's real activity. A relaxation volume is the defect's swelling of the crystal at a fixed shape: the rise in the cell's pressure times its volume, over the bulk modulus for an even scaling of the perfect crystal. A free crystal's can differ much where the crystal is anisotropic or its atoms shift under pressure, and a small one even in sign. The strain energy is roughly what the even swelling would release, and hasn't been taken off.", "known_errors": "We found no sound measurement for this sort of guest and host, so these values are unchecked. In tests, a still finer mesh moved barriers by up to 0.04 eV (3%) in eight cases, harder datasets at 600 eV by up to 0.01 eV (1%) in six, and a self-consistent density by as much in five. The fine mesh's own correction can be 0.2 eV (about 10%), so the path that the coarse one chose may not be quite the lowest. The cell's size wasn't tested. Relaxation volumes come from the coarse mesh, and were up to 12% off for five interstitials, and probably about 20% for copper's vacancy, though one doubtful test gave 50%. A hop that seemed to lie well under the highest had only one single point, which can miss its top.", "doubts": ["In tests with spin in another program, r²SCAN gave this crystal moments, alone or around a vacancy, which are probably an error of that functional. These runs leave them out."], "host": {"name": "V", "structure": "body-centred cubic", "space_group": "Im-3m (229)", "r²SCAN lattice constants, Å": [2.986, 2.986, 2.986], "r²SCAN bulk modulus, under a uniform stretch with no relaxation, GPa": 194, "supercell": "108 sites, about 13 Å or more from their images"}, "traps": "In r²SCAN, a vacancy binds this guest by 1.28 eV. Such traps lower the effective diffusivity, but not the steady permeation by interstitials.", "values": {"migration barrier in all three dimensions, eV": {"static": {"r²SCAN": 0.68, "r²SCAN+rVV10": 0.71, "PBEsol": 0.67, "RPBE": 0.54}, "with zero-point energies": {"r²SCAN": 0.67, "r²SCAN+rVV10": 0.71, "PBEsol": 0.66, "RPBE": 0.53}}, "agreement": "r²SCAN, r²SCAN+rVV10, PBEsol and RPBE put the lowest static barrier from 0.54 to 0.71 eV, a spread of 25% of r²SCAN's value.", "diffusivity": {"log₁₀ D, with D in m²/s": {"100 °C": {"r²SCAN": -16.3, "r²SCAN+rVV10": -16.8, "PBEsol": -16.1, "RPBE": -14.4}, "400 °C": {"r²SCAN": -12.2, "r²SCAN+rVV10": -12.5, "PBEsol": -12.1, "RPBE": -11.1}, "800 °C": {"r²SCAN": -10.3, "r²SCAN+rVV10": -10.5, "PBEsol": -10.3, "RPBE": -9.7}}, "activation energy at 400 °C, eV": {"r²SCAN": 0.68, "r²SCAN+rVV10": 0.71, "PBEsol": 0.67, "RPBE": 0.54}, "log₁₀ D₀ at 400 °C, with D₀ in m²/s": {"r²SCAN": -7.1, "r²SCAN+rVV10": -7.1, "PBEsol": -7.1, "RPBE": -7.1}}, "log₁₀ of the permeability, in atoms m⁻¹ s⁻¹": {"under F₂": {"100 °C": {"r²SCAN": 42.2, "r²SCAN+rVV10": 42.8, "PBEsol": 36.0, "RPBE": 31.7}, "400 °C": {"r²SCAN": 31.3, "r²SCAN+rVV10": 31.7, "PBEsol": 27.9, "RPBE": 25.5}, "800 °C": {"r²SCAN": 26.4, "r²SCAN+rVV10": 26.6, "PBEsol": 24.2, "RPBE": 22.7}}, "under HF and H₂": {"100 °C": {"r²SCAN": 4.8, "r²SCAN+rVV10": 5.4, "PBEsol": -1.1, "RPBE": -4.1}, "400 °C": {"r²SCAN": 10.5, "r²SCAN+rVV10": 10.8, "PBEsol": 7.2, "RPBE": 5.6}, "800 °C": {"r²SCAN": 13.2, "r²SCAN+rVV10": 13.4, "PBEsol": 11.1, "RPBE": 10.1}}}}, "the lowest form, in r²SCAN": {"form": "The guest lies 1.49 Å from the nearest site, which is one of V.", "guest's nearest atoms' distances, Å": {"V": [1.95, 1.95, 2.15, 2.15, 2.15, 2.15]}, "guest's Bader charge, e": -0.87, "guest's Bader volume, Å³": 7.8, "quanta of the guest's vibrations, meV": [35, 35, 71], "relaxation volume, Å³": 8.3, "strain energy of the fixed cell, eV": 0.03, "atoms around the guest (x y z from it, Å)": "V 0.00 0.00 -1.95; V 0.00 0.00 1.95; V 1.52 -1.52 0.00; V -1.52 1.52 0.00; V 1.52 1.52 0.00; V -1.52 -1.52 0.00; V 0.00 -3.00 1.52; V -3.00 0.00 1.52; V 3.00 0.00 -1.52; V 0.00 3.00 -1.52; V 3.00 0.00 1.52; V 0.00 3.00 1.52; V 0.00 -3.00 -1.52; V -3.00 0.00 -1.52"}, "the highest saddle for travel in all three dimensions, in r²SCAN": {"on a hop in which": "the guest moves 1.49 Å", "form": "The guest lies 1.67 Å from the nearest site, which is one of V.", "guest's nearest atoms' distances, Å": {"V": [1.97, 1.97, 1.97, 1.97]}, "guest's Bader charge, e": -0.85, "guest's Bader volume, Å³": 8.2, "quanta of the guest's vibrations across the path, meV": [64, 64], "relaxation volume, Å³": 11.1, "strain energy of the fixed cell, eV": 0.05, "atoms around the guest (x y z from it, Å)": "V 0.00 -0.78 -1.81; V -1.81 0.78 0.00; V 0.00 -0.78 1.81; V 1.81 0.78 0.00; V 1.58 -2.31 0.00; V 0.00 2.31 -1.58; V 0.00 2.31 1.58; V -1.58 -2.31 0.00; V -3.04 -0.76 1.51; V 1.51 0.76 -3.04; V 3.04 -0.76 -1.51; V -1.51 0.76 3.04; V 3.04 -0.76 1.51; V 1.51 0.76 3.04; V -3.04 -0.76 -1.51; V -1.51 0.76 -3.04"}, "path": {"about": "These hops can be repeated without end, with any steps between forms that differ by under 0.35 Å, which are taken to have no barrier and aren't listed. Energies here are r²SCAN's with the quicker settings, which can be 0.1 eV or more off, over form A, which is the lowest. A form with no energy wasn't fully relaxed in DFT, and its shape may be a learned potential's.", "forms": {"A": {"energy, eV": 0.0, "form": "The guest lies 1.49 Å from the nearest site, which is one of V.", "guest's nearest atoms' distances, Å": {"V": [1.95, 1.95, 2.15, 2.15, 2.15, 2.15]}}}, "hops": [{"from": "A", "to": "A", "in which": "the guest moves 1.49 Å", "top, eV": 0.69}]}, "run_times": ["a perfect crystal, relaxed in r²SCAN in VASP, 3 runs (1 atoms): 53 to 103 s each on 32 vCPUs (AMD EPYC, Intel Xeon).", "a perfect crystal, relaxed in PBEsol in VASP, 2 runs (1 atoms): 34 to 40 s each on 32 vCPUs (AMD EPYC, Intel Xeon).", "a perfect crystal, relaxed in RPBE in VASP, 2 runs (1 atoms): 36 to 37 s each on 32 vCPUs (Intel Xeon).", "a perfect crystal, relaxed in r²SCAN+rVV10 in VASP, 2 runs (1 atoms): 78 to 111 s each on 32 vCPUs (AMD EPYC).", "a reference gas, relaxed in r²SCAN in VASP, with its vibrations, 3 runs (2 atoms): 197 to 355 s each on 16 vCPUs (AMD EPYC, Intel Xeon).", "a reference gas, relaxed in PBEsol in VASP, with its vibrations, 3 runs (2 atoms): 142 to 195 s each on 16 vCPUs (AMD EPYC, Intel Xeon).", "a reference gas, relaxed in RPBE in VASP, with its vibrations, 3 runs (2 atoms): 90 to 153 s each on 16 vCPUs (AMD EPYC).", "a reference gas, relaxed in r²SCAN+rVV10 in VASP, with its vibrations, 3 runs (2 atoms): 550 to 829 s each on 16 vCPUs (AMD EPYC).", "single points in r²SCAN and r²SCAN+rVV10 in VASP, with Bader charges by critic2, and r²SCAN's levels on the fine mesh, 3 runs (108 to 109 atoms): 4,660 to 6,383 s each on 32 vCPUs (AMD EPYC).", "a PBEsol single point in VASP, on the coarse mesh, 3 runs (108 to 109 atoms): 1,162 to 1,824 s each on 16 vCPUs (AMD EPYC, Intel Xeon).", "a RPBE single point in VASP, on the coarse mesh, 3 runs (108 to 109 atoms): 1,564 to 1,872 s each on 16 vCPUs (AMD EPYC, Intel Xeon).", "a search for forms and paths with the learned potential PET-MAD-S 1.6, which only proposes structures (109 atoms): 656 s on 8 vCPUs (AMD EPYC).", "a search for forms and paths with the learned potential PET-OMAD-S 1.0, which only proposes structures (109 atoms): 528 s on 8 vCPUs (AMD EPYC).", "the choice of the next runs, with any further paths from the learned potential PET-MAD-S 1.6, 3 runs: 2 s each on 4 vCPUs (AMD EPYC).", "a r²SCAN single point in VASP, to screen a proposed structure, 2 runs (109 atoms): 1,198 to 1,672 s each on 16 vCPUs (Intel Xeon).", "a r²SCAN relaxation in VASP, with the guest's force constants (109 atoms): 4,251 s on 32 vCPUs (Intel Xeon).", "a r²SCAN search for a saddle in VASP, with the guest's force constants and a descent to its ends (109 atoms): 5,603 s on 32 vCPUs (AMD EPYC).", "PBEsol single points in VASP, with and without spin, 2 runs (109 atoms): 3,307 to 4,121 s each on 16 vCPUs (AMD EPYC)."]}